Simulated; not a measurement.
{"formula": "CsGd(SeO4)2", "space_group": "P-3", "property": "magnetic ordering temperature, exchange couplings and magnons", "method": {"name": "r²SCAN fit to collinear orders' energies, with a classical Monte Carlo", "program": "The DFT code and UppASD 6.0.2", "known_error": "Our tests had too few crystals with such spins to give its error."}, "notes": ["These values belong to the calculated collinear order, which may well not be the real one, and another order would have others.", "The couplings are from the energies of collinear orders, with the relaxed crystal held. 6 runs were made, in cells of up to 24 atoms. The k-meshes have 24 to 36 points.", "The remaining notes are on the crystal's structure and ground state.", "The gap in r²SCAN is typically 20 to 30% too narrow, by our tests.", "r²SCAN can choose the wrong magnetic order, or give one to a crystal that really has none."], "caution": "The crystal's structure or ground state is in some doubt; see the notes after the results.", "values": {"curie_temperature_K": null}, "structure": {"cell": {"a": 5.493, "c": 8.968}, "sites": [["Cs", "1a", 0, 0, 0], ["Gd", "1b", 0, 0, 0.5], ["Se", "2d", "1/3", "2/3", 0.279], ["O", "2d", "1/3", "2/3", 0.0988], ["O", "6g", 0.0835, 0.3618, 0.3438]], "relaxed_in": "r²SCAN", "starting_structure": "a guess, made by putting other elements into another crystal's structure, and relaxing or resizing it with learned potentials"}, "ground_state": {"method": "r²SCAN", "program": "dft", "energy_above_hull_meV_per_atom": 0, "magnetic_order": "ferromagnetic", "kind_of_order_is_decided_in_this_method": false}, "notes_on_the_results": {"notes": ["They are fitted to E = −Σ J e·e over pairs of unit vectors, so a positive J favours parallel spins. There are 2 couplings, out to 9.0 Å, which take in those of longer bonds. Of the couplings, 1 is too small to tell from none, and taken as none. The fit misses the energies by 0.00 meV per spin, where those energies span 0.02 meV per spin. The spins are Gd 7.0 μB, by the orders' net moments.", "No coupling reaches 0.01 meV, so its spins are as good as free, and there are no values.", "The remaining notes are on the crystal's structure and ground state.", "The magnetic order is undecided, since the lowest states are too close to rank with confidence."]}, "run_times": {"this_property": ["r²SCAN single point, 6 runs (24 atoms, spin-polarised): from 7 s to 12 s (both of those: 24 k-points) on 16 vCPUs, summing to 53 s."]}}